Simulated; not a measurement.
{"reaction": "SiH2I2 + GeH3 → SiH2I + GeH3I", "what": "Abstraction in the gas: GeH3 takes I from Si.", "about": "One reaction of two uncharged molecules in the gas. The first is a precursor for atomic layer or chemical vapour deposition, a fragment of one or the product of its earlier exchanges, and the other a co-reactant, etchant, by-product or radical that it may meet. Such reactions run where doses overlap, and are only analogues of those on a surface. The reaction was listed by rule, so the same pair may react faster in another way, and its molecules may never have been made. Each is taken as a monomer, though some, such as BH3 and many of Al's, dimerise. Formulas show which atoms are joined, and no multiple bonds.", "method": {"program": "PySCF 2.15.1, in Gaussian basis sets with density fitting. Elements beyond Kr have scalar-relativistic core potentials, and lighter ones no relativity.", "search": "The learned potential OrbMol-v2 searched each molecule's shapes, conformers and spins. It sought the path from random guesses with the bonds half made, and by drawing the free molecules together, and followed each saddle down on both sides. Isomers of one complex are taken to interconvert freely.", "structures": "The lowest few forms of each molecule and the lowest path's saddles were relaxed in ωB97X-D3(BJ), in def2-TZVP with def2-SVP on C and H. So were that path's intermediates, and the reactants' complex and the deepest one where the potential binds them by over 34 kJ/mol, in one whole spin. That functional also gave the harmonic vibrations (by finite differences), the dipoles, the Mayer bond orders and the Hirshfeld charges, whose free atoms are spherical, spin-restricted Hartree–Fock ones.", "energies": "Single points on those structures in def2-TZVPD, with no counterpoise correction. ωB97M-V is the main method, and each molecule has the spin that is lowest in it. Open shells are unrestricted, and so is a singlet saddle, pair's complex or molecule with a partly filled d shell, where ωB97X-D3(BJ) finds that lower. Those states were tested for stability only in that functional, from which the others start. The d⁰ molecules of Cr, Ru and Os were tested too, unless a doubt says otherwise, but are taken as open shells only where all four functionals prefer that by 8 kJ/mol or more, since exact exchange favours it. Other singlet molecules are restricted and untested. r²SCAN has no exact exchange, and usually puts barriers too low. Spin–orbit coupling is left out, but for the levels of free O, OH and halogen atoms, which are from separate first-order PBE0 runs in our DFT code.", "CCSD(T)": "On restricted Hartree–Fock orbitals with a frozen core, in def2-TZVPP, plus MP2's change on going to def2-QZVPP. It isn't extrapolated to a complete basis. Transition metals' outer s and p shells, and the d shells of Ga to Br and In to I, are correlated in these valence bases with no counterpoise correction, which overbinds their saddles and complexes (by up to 26 kJ/mol, or 39%, in a few tests in MP2).", "thermal_terms": "Ideal gases at 1 bar, of rigid rotors with unscaled harmonic vibrations, each in one conformer. The entropy of modes under about 100 cm⁻¹ is damped by Grimme's formula. All the methods share these terms.", "rates": "Transition-state theory from the free reactants over each saddle, with Eckart's tunnelling. That is in series with their meeting, as hard spheres 5 Å across, and with the products' parting, by detailed balance with such a meeting (or for a single product, with its falling apart at kT/h). They're forward rates, in the limit of high pressure, with any complex in a steady state. An error of 10 kJ/mol changes one eightfold at 300 °C. The shared entropies' error can be tenfold too, and isn't in the spread."}, "known_errors": ["Against measurements on small molecules, ωB97M-V missed three of our five marks. Its reaction enthalpies are off by 7 kJ/mol on average (8%) in 27 cases with no transition metal, which passed, and by 20 (24%) in 14 with one, which missed. Its 16 rates of abstraction are off threefold on average, which passed. Its 12 other rates are off twentyfold, and their changes between like cases by 106%, which missed. The worst are its only two of transition metals: Ti(NMe2)4 with NH3 is ten million times too slow, for no known reason, and Fe(CO)4 with H2, which changes spin, 20,000 times too fast. Its 20 activation energies are off by 7 kJ/mol (42%), which missed. In that order CCSD(T), which lacks that Ti case, is off by 6%, 16%, elevenfold, eightfold and 21%. Four more cases have no calculated rate. Nearly all the rates are of silanes and germanes, and none is of Mo, W, Ru, Rh or Ir, nor of an exchange between centres, a silylation, an addition to an oxo or a transfer of O.", "In 47 random cases with a rate, most of them small, a separate search from other random starts gave one over ten times higher in 1 (2%), by 300,000 times, and over ten times lower in 2.", "DFT refines only the potential's lowest saddle for a stage, unless that fails. "], "molecules": {"SiH2I2": {"spin": "singlet", "reacting_bonds": ["Si–I 2.41 Å, order 1.18"], "charges_e": ["Si +0.24"], "dipole_D": 0.84, "symmetry_number": 2}, "GeH3": {"spin": "doublet", "dipole_D": 0.02, "symmetry_number": 3}, "SiH2I": {"spin": "doublet", "dipole_D": 0.9, "symmetry_number": 1}, "GeH3I": {"spin": "singlet", "reacting_bonds": ["Ge–I 2.49 Å, order 1.04"], "charges_e": ["Ge +0.27"], "dipole_D": 1.6, "symmetry_number": 3}}, "reaction_enthalpy_at_298_K_kJ_mol": {"ωB97M-V": 23.9, "PW6B95-D3(BJ)": 14.8, "PBE0-D3(BJ)": 14.0, "r²SCAN-D4": 13.2, "CCSD(T)": 18.4, "range": "10.7 kJ/mol, 63% of their mean size", "signs": "agree"}, "of_which_zero_point_kJ_mol": 1.9, "reaction_entropy_at_298_K_J_mol_K": 10.6, "ωB97M-V_reaction_free_energy_at_1_bar_kJ_mol": {"100 °C": 19.8, "200 °C": 18.4, "300 °C": 17.0, "400 °C": 15.6}, "paths": [{"whole_spin": "doublet", "tries": 216, "path": "The lowest found. A lower one may exist.", "stages": [{"saddle_between": "the reactants' complex and the products' complex, by descents in DFT", "imaginary_mode_cm-1": "114i", "enthalpy_over_the_free_reactants_at_298_K_kJ_mol": {"ωB97M-V": 30.9, "PW6B95-D3(BJ)": 10.0, "PBE0-D3(BJ)": 5.7, "r²SCAN-D4": 4.6, "CCSD(T)": 23.5, "range": "26.3 kJ/mol, 176% of their mean size", "signs": "agree"}, "of_which_zero_point_kJ_mol": 2.3, "entropy_at_298_K_J_mol_K": -127.4, "parting": ["Si–I 2.74 Å, order 0.62"], "forming": ["Ge–I 2.65 Å, order 0.77"], "charge_on_the_first_reactants_atoms_e": -0.08, "spin_on_them": 0.65, "structure_Å": "I 0.00 0.00 0.00; Si 2.03 0.43 -1.78; H 1.54 0.06 -3.13; H 3.17 -0.44 -1.39; I 2.78 2.73 -1.81; Ge -1.94 -0.80 1.61; H -1.71 -2.28 1.92; H -3.28 -0.60 0.88; H -1.88 0.05 2.89"}]}], "rates": {"°C": [100, 200, 300, 400], "log10_rate_constant_cm3_per_molecule_and_s": {"ωB97M-V": [-17.5, -16.5, -15.9, -15.4], "PW6B95-D3(BJ)": [-14.6, -14.2, -14.0, -13.8], "PBE0-D3(BJ)": [-14.0, -13.8, -13.6, -13.5], "r²SCAN-D4": [-13.8, -13.6, -13.5, -13.4], "CCSD(T)": [-16.5, -15.7, -15.2, -14.8], "range": [3.7, 2.9, 2.4, 2.0]}, "ωB97M-V_log10_chance_per_collision": [-8.0, -7.1, -6.4, -6.0], "ωB97M-V_limited_at_300_°C_by": "a saddle", "ωB97M-V_tunnelling_factor_at_the_highest_saddle": [1.0, 1.0, 1.0, 1.0]}, "run_times": ["search over shapes, conformers and spins, with the learned potential OrbMol-v2, 4 runs (4 to 5 atoms): 11 to 13 s each on 4 vCPUs (AMD EPYC, Intel Xeon).", "ωB97X-D3(BJ) relaxations and vibrations, and single points in four functionals, in PySCF, 4 runs (4 to 5 atoms): 32 to 118 s each on 4 vCPUs (AMD EPYC, Intel Xeon).", "search for a reaction's path, with the learned potential OrbMol-v2, 2 runs (9 atoms): 96 to 244 s each on 16 vCPUs (AMD EPYC, Intel Xeon).", "ωB97X-D3(BJ) saddle search and vibrations, and single points in four functionals, in PySCF (9 atoms): 1,730 s on 8 vCPUs (AMD EPYC).", "CCSD(T) in a triple-zeta basis, and MP2 in that and a quadruple-zeta one, in PySCF (9 atoms): 6,543 s on 16 vCPUs (Intel Xeon).", "CCSD(T) in a triple-zeta basis, and MP2 in that and a quadruple-zeta one, in PySCF (5 atoms): 122 s on 8 vCPUs (AMD EPYC).", "CCSD(T) in a triple-zeta basis, and MP2 in that and a quadruple-zeta one, in PySCF, 3 runs (4 to 5 atoms): 60 to 97 s each on 4 vCPUs (AMD EPYC, Intel Xeon)."]}